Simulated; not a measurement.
{"material": "C2/c Y₂SiO₅(10-1) on F-43m CdTe(100)", "family": "junctions of semiconductors and insulators", "design": {"substrate": "CdTe", "film": "Y2SiO5", "fit": 1}, "method": "One abrupt interface between two stoichiometric slabs in vacuum, at 0 K, with the film strained to the substrate. Indices are on the axes of each space group's standard setting. Each crystal was relaxed beforehand in r²SCAN+rVV10 in VASP. The learned potential PET-MAD ranked its faces and endings, and with D3 chose the arrangement, and but for magnetic metals and some other magnets set the film's thinning and inner displacements and each slab's far face, which DFT holds as they are. r²SCAN+rVV10 in our DFT code (PAW, 480 eV, dipole correction) relaxed up to 6 Å on each side of the interface, and the same atoms of each slab alone, for up to three pairs of endings. The values are those of the pair with the highest work of separation less the cost of its two cuts, which is the potential's less what the bare slabs gain in DFT. Band edges are those of the unstrained bulk crystals in HSE06, plus any spin–orbit shift from r²SCAN in VASP, lined up by the atoms' potentials in each slab's middle, and followed to the interface along any field there.", "check_against_measurements": {"summary": "The valence offsets were compared with published measurements on 103 pairs, whatever face was measured, and the conduction offsets on 40, many of them derived from measured gaps. They were 0.91 and 0.93 eV off (root mean square). Half of the valence offsets were within 0.38 eV, but 19 missed by over 1 eV, and the worst by 3.9 eV. Sorted afterwards, those with a face that is said to be made neutral by a partly filled plane, or with a warning of a field, did no better than predicting no change, and those with a gap of over 6 eV were about 1.2 eV off. The work and the dipole are unchecked. About a fifth of the library was added after this comparison: most of its magnets, ordered alloys and semimetals, every crystal of over 24 atoms, and those with Pr, Nd or a noble gas.", "properties": {"valence offset": {"bar": "missed, with a mean error in a change of 0.92 eV, against a bar of 0.35 and 1.76 for predicting no change", "least_change_taken_as_resolved": "0.95 eV"}, "conduction offset": {"bar": "missed, with a mean error in a change of 0.70 eV, against a bar of 0.35 and 1.42 for predicting no change", "least_change_taken_as_resolved": "0.95 eV"}}}, "known_limit": "Our DFT code often warns that a k-mesh, which is shifted off Γ, lacks the crystal's symmetry. For 107 bulk crystals with that warning, the HSE06 gaps were within 0.1 eV of VASP's. Its effect on the slabs is untested.", "warnings": ["Only those faces of Y₂SiO₅ that have small cells were tried, so it may have one of lower energy.", "Nothing tests how far the two crystals would react in time, or whether this interface could be grown. Other faces, endings or oxygen contents can give very different values."], "caution": "Some of these results are doubtful; see the notes after them.", "substrate": {"formula": "CdTe", "space_group": "F-43m", "lattice_lengths_A": [6.527, 6.527, 6.527], "face": "(100)", "cells_in_the_ending": 2, "outer_planes_before_relaxing": "Cd, Te₂ at 1.6 Å", "on_the_relaxed_bare_face": "each element's outermost atom lies at a depth of 0.0 Å for Cd and 0.0 Å for Te", "hse06_gap_eV": 1.29, "r2scan_rvv10_gap_without_spin_orbit_coupling_eV": 1.17, "spin_orbit_coupling_included": true, "bare_ionisation_energy_eV": 5.28, "bare_electron_affinity_eV": 3.99}, "film": {"formula": "Y2SiO5", "space_group": "C2/c", "lattice_lengths_A": [14.412, 6.704, 10.377], "face": "(10-1)", "cells_in_the_ending": 1, "outer_planes_before_relaxing": "O₄, Y₂ at 0.4 Å, Si₂O₂ at 1.0 Å, Y₂O₂ at 1.7 Å", "on_the_relaxed_bare_face": "each element's outermost atom lies at a depth of 0.0 Å for O, 0.7 Å for Y and 0.9 Å for Si", "note": "The lattice lengths are the unstrained crystal's, and the bare levels the strained film's.", "hse06_gap_eV": 6.56, "r2scan_rvv10_gap_without_spin_orbit_coupling_eV": 5.42, "spin_orbit_coupling_included": true, "bare_ionisation_energy_eV": 7.72, "bare_electron_affinity_eV": 1.16}, "fit": "1 cell of Y₂SiO₅(10-1) on 4 of CdTe(100), with [010] along [001], in 85.2 Å² and 184 atoms; the film is strained by +4.5% and −2.6% in the plane and −0.7% along its normal", "values": {"valence_offset_eV": -3.04, "conduction_offset_eV": 2.23, "work_of_separation_J_per_m2": 0.64, "shortest_distance_across_A": 2.3, "interface_dipole_eV": -0.6, "alignment": "straddling (type I), with the lower conduction edge in CdTe and the higher valence edge in CdTe"}, "standard_errors": {"work_of_separation_J_per_m2": 0.01, "valence_offset_eV": 0.07, "conduction_offset_eV": 0.07, "interface_dipole_eV": 0.16, "shortest_distance_across_A": 0.03}, "definitions": {"valence_offset_eV": "The film's valence edge less the substrate's.", "conduction_offset_eV": "The film's conduction edge less the substrate's.", "work_of_separation_J_per_m2": "The energy to part the interface into two relaxed slabs, with the film still strained.", "shortest_distance_across_A": "The shortest distance between an atom of the substrate and one of the film.", "interface_dipole_eV": "How far joining raises the film's levels against the substrate's, from where a common vacuum level puts them.", "standard_errors": "Rough allowances for tied endings, a field in a slab, charge in r²SCAN's bands or a semimetal's gap on the k-mesh. They aren't statistical, and leave out the method's own error."}, "search": ["the learned potential PET-MAD, with D3's dispersion, relaxed 32 placings of 4 pairs of endings, and has a work of separation of 0.65 J/m² for this one", "CdTe(100) is made neutral by a partly filled outer plane, and ends, before relaxing and in 2 cells of its face, in Cd, Te₂ at 1.6 Å", "Y₂SiO₅ ends, before relaxing and in one cell of its face, in O₄, Y₂ at 0.4 Å, Si₂O₂ at 1.0 Å, Y₂O₂ at 1.7 Å"], "other_endings": ["in the same DFT with Y₂SiO₅ ending in O₂, Y₂O₂ at 0.4 Å, Si₂O₂ at 1.2 Å, Y₂O₂ at 1.8 Å, which ranks 0.03 J/m² behind: valence offset −2.90 eV, conduction offset +2.36 eV, dipole −0.91 eV and work of separation 0.65 J/m², with a bare ionisation energy of 7.27 eV for Y₂SiO₅ and O–Cd nearest across (its joined cell's furthest atom, of Cd, moved 1.58 Å; less sure, for a rearranged joined cell and a rearranged bare slab)", "in the same DFT with CdTe ending in Te, Cd₂ at 1.6 Å, which ranks 0.33 J/m² behind: valence offset −2.82 eV, conduction offset +2.45 eV, dipole −1.35 eV and work of separation 0.55 J/m², with a bare ionisation energy of 6.25 eV for CdTe and O–Cd nearest across (its joined cell's furthest atom, of Te, moved 1.54 Å; less sure, for a rearranged joined cell)", "another pair of endings ties with the first, in this ranking or in the potential's alone, so its values could have come first"], "bonding": "shortest distance across 2.30 Å (O–Cd, the film's atom first); contacts within 1.17 times their covalent radii and 0.7 Å of both atoms' shortest: O–Cd 4.7 per nm² at 2.30–2.45 Å, Y–Te 3.5 per nm² at 3.04–3.57 Å", "structure": {"cell_A": [[4.615, 4.615, 0.0], [-9.23, 9.23, 0.0], [0.0, 0.0, 56.0]], "symbols": "Cd Te Te Cd Cd Te Te Cd Cd Te Te Cd Cd Te Te Cd Cd Te Te Cd Cd Te Te Cd Cd Te Te Cd Cd Te Te Cd Cd Te Te Cd Cd Te Te Cd Cd Te Te Cd Cd Te Te Cd Cd Te Te Cd Cd Te Te Cd O O O O Y Y O O Si Si Y Y O O O O O O O O Y Y Si Si O O Y Y O O O O O O O O Y Y O O Si Si Y Y O O O O O O O O Y Y Si Si O O Y Y O O O O O O O O Y Y O O Si Si Y Y O O O O O O O O Y Y Si Si O O Y Y O O O O O O O O Y Y O O Si Si Y Y O O O O O O O O Y Y Si Si O O Y Y O O O O", "substrate_atoms": 56, "positions_from_the_learned_potential_A": [[-6.93, 11.53, 7.46], [-0.32, 2.31, 7.49], [0.32, 6.92, 7.49], [-4.61, 4.62, 9.17], [0.0, 4.62, 9.17], [2.31, 4.6, 10.82], [-2.31, 4.63, 10.82], [-2.31, 6.92, 12.44], [-2.31, 2.31, 12.44], [0.0, 2.31, 14.08], [-0.0, 6.92, 14.08], [-9.23, 9.23, 15.71], [0.0, 4.62, 15.71], [2.31, 4.62, 17.34], [-2.31, 4.62, 17.34], [-2.31, 6.92, 18.97], [-2.31, 2.31, 18.97], [-0.0, 2.31, 20.6], [-0.0, 6.92, 20.6], [-9.23, 9.23, 22.23], [0.0, 4.62, 22.23], [2.3, 4.59, 23.89], [-2.29, 4.64, 23.85], [-6.71, 11.44, 25.48], [2.26, 6.95, 25.46], [0.05, 2.16, 26.9], [0.09, 7.32, 27.33], [0.05, 4.7, 28.04], [-2.31, 6.92, 7.46], [-4.94, 6.93, 7.49], [-4.3, 11.54, 7.49], [0.0, 0.0, 9.17], [-4.62, 9.23, 9.17], [-2.31, 9.22, 10.82], [-6.92, 9.25, 10.82], [-6.92, 11.54, 12.44], [-6.92, 6.92, 12.44], [-4.62, 6.92, 14.08], [-4.62, 11.54, 14.08], [-4.62, 4.62, 15.71], [-4.62, 9.23, 15.71], [-2.31, 9.23, 17.34], [-6.92, 9.23, 17.34], [-6.92, 11.54, 18.97], [-6.92, 6.92, 18.97], [-4.62, 6.92, 20.6], [-4.62, 11.54, 20.6], [-4.62, 4.62, 22.23], [-4.62, 9.23, 22.23], [-2.3, 9.24, 23.87], [-6.93, 9.21, 23.8], [-2.05, 6.93, 25.49], [-2.44, 11.6, 25.48], [-4.58, 6.78, 26.85], [-4.6, 11.43, 27.3], [-3.31, 9.06, 28.12], [-2.66, 8.7, 48.49], [2.15, 4.3, 48.48], [-1.65, 6.03, 48.5], [-4.42, 12.48, 48.54], [-4.04, 10.34, 47.98], [0.52, 5.69, 47.97], [1.64, 7.48, 47.72], [-5.85, 9.24, 47.72], [-2.27, 7.33, 47.73], [3.54, 3.91, 47.75], [-7.59, 10.41, 46.97], [-4.12, 4.63, 46.97], [-1.02, 7.64, 46.68], [-6.0, 11.92, 46.66], [-0.54, 0.59, 46.87], [-3.55, 6.82, 46.82], [0.3, 3.13, 46.31], [-1.49, 10.57, 46.33], [-3.92, 9.79, 45.79], [1.09, 5.57, 45.79], [-1.74, 2.32, 45.91], [-5.31, 8.01, 45.91], [-2.49, 10.22, 45.1], [0.66, 4.14, 45.08], [-6.77, 9.7, 45.11], [-3.43, 3.8, 45.12], [-0.69, 7.0, 44.58], [-5.34, 11.57, 44.58], [-3.0, 11.62, 44.4], [-0.73, 4.66, 44.38], [-1.84, 9.11, 44.12], [1.77, 3.5, 44.12], [-1.42, 2.09, 43.61], [-5.06, 7.69, 43.61], [-4.88, 13.46, 43.33], [-2.57, 6.54, 43.32], [-2.58, 4.2, 43.13], [-7.16, 8.84, 43.13], [-5.85, 10.72, 42.66], [0.17, 7.5, 42.66], [-0.79, 0.99, 42.6], [-3.96, 7.05, 42.6], [-1.54, 8.91, 41.91], [1.97, 3.19, 41.91], [0.59, 1.44, 41.83], [-4.41, 5.68, 41.83], [-3.6, 8.14, 41.44], [2.74, 5.25, 41.44], [-2.8, 10.8, 41.27], [0.09, 4.45, 41.27], [-2.38, 3.65, 40.88], [-6.61, 8.64, 40.88], [-4.86, 10.02, 40.79], [0.86, 6.51, 40.8], [-1.0, 4.1, 40.11], [-7.06, 7.27, 40.11], [-0.55, 8.22, 40.05], [-6.58, 11.43, 40.04], [0.79, 0.89, 39.57], [-3.86, 5.48, 39.57], [-1.53, 5.48, 39.38], [-3.84, 12.4, 39.39], [-0.37, 2.98, 39.12], [-5.94, 6.65, 39.12], [-4.55, 9.86, 38.55], [1.01, 6.19, 38.56], [-3.4, 7.36, 38.3], [3.53, 5.06, 38.29], [-5.71, 11.95, 38.1], [-1.07, 7.36, 38.1], [-4.37, 4.62, 37.63], [-7.58, 10.63, 37.63], [-3.92, 8.74, 37.57], [2.14, 5.57, 37.57], [-0.06, 2.82, 36.88], [-5.78, 6.33, 36.88], [-2.54, 9.19, 36.8], [1.68, 4.2, 36.8], [2.49, 6.66, 36.41], [-5.01, 8.39, 36.41], [-1.32, 4.7, 36.24], [-3.04, 12.2, 36.24], [-5.51, 11.4, 35.85], [-0.51, 7.16, 35.85], [-3.38, 3.92, 35.76], [-6.89, 9.65, 35.77], [-4.14, 11.85, 35.08], [-0.97, 5.79, 35.08], [0.93, 2.13, 35.02], [-5.09, 5.34, 35.01], [-2.35, 8.64, 34.54], [2.24, 4.0, 34.54], [-4.65, 13.25, 34.39], [-2.38, 6.3, 34.39], [-3.51, 10.72, 34.1], [0.15, 5.15, 34.1], [-3.14, 3.73, 33.5], [-6.71, 9.34, 33.51], [2.64, 5.81, 33.24], [-4.17, 8.23, 33.18], [-4.23, 5.83, 33.06], [0.44, 1.26, 33.09], [1.83, 3.13, 32.55], [-1.47, 9.06, 32.54], [-2.43, 2.62, 32.57], [-5.62, 8.68, 32.53], [-3.25, 10.44, 31.88], [0.39, 4.84, 31.85], [-0.97, 3.05, 31.98], [-6.04, 7.21, 31.92], [-5.29, 9.68, 31.27], [1.26, 6.89, 31.25], [-4.36, 12.33, 31.35], [-1.49, 6.0, 31.39], [-4.04, 5.31, 30.78], [0.96, 1.1, 30.87], [-6.52, 11.83, 30.63], [-0.88, 8.13, 30.67], [-2.55, 5.65, 30.17], [-8.61, 8.85, 30.21], [-2.16, 9.9, 29.89], [0.82, 3.72, 29.97], [-0.94, 2.32, 29.83], [-5.6, 7.08, 29.69], [-2.74, 7.18, 29.57], [3.71, 4.57, 29.66], [-1.95, 4.4, 29.33], [-7.3, 8.36, 29.4]], "relaxed_positions_A": [[-6.93, 11.53, 7.46], [-0.32, 2.31, 7.49], [0.32, 6.92, 7.49], [-4.61, 4.62, 9.17], [0.0, 4.62, 9.17], [2.31, 4.6, 10.82], [-2.31, 4.63, 10.82], [-2.31, 6.92, 12.44], [-2.31, 2.31, 12.44], [0.0, 2.31, 14.08], [0.0, 6.92, 14.08], [-9.23, 9.23, 15.71], [0.0, 4.62, 15.71], [2.31, 4.62, 17.34], [-2.31, 4.62, 17.34], [-2.31, 6.92, 18.97], [-2.31, 2.31, 18.97], [0.0, 2.31, 20.6], [0.0, 6.92, 20.6], [-9.23, 9.23, 22.23], [0.0, 4.62, 22.23], [2.3, 4.59, 23.9], [-2.29, 4.64, 23.85], [-6.7, 11.44, 25.47], [2.28, 6.95, 25.46], [0.06, 2.15, 26.91], [0.09, 7.32, 27.33], [0.04, 4.7, 28.02], [-2.31, 6.92, 7.46], [-4.94, 6.93, 7.49], [-4.3, 11.54, 7.49], [0.0, 0.0, 9.17], [-4.62, 9.23, 9.17], [-2.31, 9.22, 10.82], [-6.92, 9.25, 10.82], [-6.92, 11.54, 12.44], [-6.92, 6.92, 12.44], [-4.62, 6.92, 14.08], [-4.62, 11.54, 14.08], [-4.62, 4.62, 15.71], [-4.62, 9.23, 15.71], [-2.31, 9.23, 17.34], [-6.92, 9.23, 17.34], [-6.92, 11.54, 18.97], [-6.92, 6.92, 18.97], [-4.62, 6.92, 20.6], [-4.62, 11.54, 20.6], [-4.62, 4.62, 22.23], [-4.62, 9.23, 22.23], [-2.3, 9.26, 23.87], [-6.93, 9.21, 23.81], [-2.06, 6.93, 25.47], [-2.42, 11.62, 25.52], [-4.56, 6.75, 26.87], [-4.61, 11.41, 27.31], [-3.3, 9.05, 28.1], [-2.67, 8.71, 48.49], [2.14, 4.3, 48.48], [-1.66, 6.03, 48.5], [-4.43, 12.49, 48.54], [-4.05, 10.34, 47.98], [0.52, 5.69, 47.96], [1.63, 7.49, 47.72], [-5.86, 9.25, 47.71], [-2.28, 7.33, 47.73], [3.54, 3.92, 47.75], [-7.6, 10.41, 46.96], [-4.12, 4.64, 46.97], [-1.03, 7.65, 46.68], [-6.0, 11.92, 46.66], [-0.55, 0.6, 46.87], [-3.56, 6.83, 46.81], [0.29, 3.14, 46.3], [-1.49, 10.58, 46.32], [-3.93, 9.79, 45.78], [1.08, 5.58, 45.78], [-1.75, 2.33, 45.91], [-5.31, 8.01, 45.9], [-2.5, 10.22, 45.09], [0.65, 4.15, 45.08], [-6.77, 9.71, 45.11], [-3.44, 3.8, 45.11], [-0.7, 7.0, 44.58], [-5.35, 11.58, 44.57], [-3.01, 11.62, 44.4], [-0.74, 4.66, 44.38], [-1.85, 9.12, 44.12], [1.77, 3.51, 44.11], [-1.43, 2.1, 43.61], [-5.07, 7.69, 43.61], [-4.88, 13.46, 43.32], [-2.57, 6.54, 43.31], [-2.59, 4.21, 43.13], [-7.17, 8.85, 43.13], [-5.86, 10.72, 42.65], [0.16, 7.51, 42.66], [-0.79, 1.0, 42.6], [-3.96, 7.06, 42.6], [-1.55, 8.92, 41.91], [1.96, 3.2, 41.9], [0.59, 1.45, 41.83], [-4.42, 5.69, 41.83], [-3.61, 8.15, 41.44], [2.73, 5.26, 41.43], [-2.81, 10.8, 41.26], [0.09, 4.46, 41.26], [-2.39, 3.65, 40.87], [-6.61, 8.65, 40.87], [-4.87, 10.03, 40.79], [0.85, 6.52, 40.79], [-1.01, 4.1, 40.1], [-7.07, 7.28, 40.1], [-0.56, 8.23, 40.04], [-6.58, 11.44, 40.04], [0.78, 0.89, 39.57], [-3.87, 5.48, 39.57], [-1.54, 5.48, 39.38], [-3.85, 12.4, 39.39], [-0.38, 2.99, 39.12], [-5.95, 6.66, 39.11], [-4.56, 9.86, 38.55], [1.01, 6.19, 38.55], [-3.4, 7.37, 38.29], [3.52, 5.06, 38.28], [-5.72, 11.96, 38.1], [-1.07, 7.37, 38.1], [-4.38, 4.63, 37.62], [-7.59, 10.64, 37.63], [-3.93, 8.75, 37.57], [2.13, 5.58, 37.57], [-0.07, 2.82, 36.88], [-5.79, 6.33, 36.87], [-2.55, 9.2, 36.8], [1.68, 4.21, 36.8], [2.49, 6.66, 36.41], [-5.02, 8.39, 36.4], [-1.33, 4.71, 36.23], [-3.05, 12.21, 36.23], [-5.52, 11.4, 35.84], [-0.52, 7.17, 35.84], [-3.39, 3.93, 35.76], [-6.9, 9.65, 35.76], [-4.15, 11.85, 35.07], [-0.97, 5.79, 35.07], [0.92, 2.13, 35.01], [-5.1, 5.34, 35.01], [-2.36, 8.64, 34.54], [2.23, 4.0, 34.54], [-4.66, 13.26, 34.39], [-2.39, 6.3, 34.39], [-3.52, 10.72, 34.1], [0.14, 5.16, 34.1], [-3.15, 3.72, 33.5], [-6.71, 9.34, 33.52], [2.64, 5.82, 33.26], [-4.17, 8.23, 33.19], [-4.23, 5.83, 33.05], [0.44, 1.26, 33.09], [1.83, 3.13, 32.55], [-1.47, 9.06, 32.55], [-2.43, 2.62, 32.58], [-5.62, 8.67, 32.53], [-3.25, 10.44, 31.86], [0.39, 4.84, 31.84], [-0.96, 3.05, 31.99], [-6.04, 7.2, 31.94], [-5.29, 9.67, 31.27], [1.27, 6.89, 31.25], [-4.36, 12.33, 31.36], [-1.48, 6.0, 31.39], [-4.04, 5.31, 30.79], [0.95, 1.1, 30.88], [-6.53, 11.83, 30.62], [-0.88, 8.13, 30.67], [-2.54, 5.65, 30.17], [-8.61, 8.85, 30.22], [-2.15, 9.91, 29.9], [0.82, 3.71, 29.97], [-0.96, 2.32, 29.84], [-5.59, 7.1, 29.71], [-2.75, 7.18, 29.59], [3.7, 4.58, 29.68], [-1.94, 4.4, 29.34], [-7.31, 8.36, 29.42]], "largest_force_eV_per_A": 0.076}, "notes_on_the_results": {"warnings": ["CdTe's bare levels, and so the dipole, are those of its partly filled plane, and may be far from a real surface's. So may the line-up, where the crystals hardly bond.", "The joined cell has rearranged, moving an atom of Cd in CdTe by 1.5 Å, and another search could end elsewhere.", "Alone, the slab of CdTe has rearranged, moving an atom of Cd by 1.5 Å. Its bare levels are that slab's, and the work is measured against it."]}, "run_times": ["structure search with the learned potential PET-MAD and D3 (184 atoms): 696 s on 16 vCPUs (AMD EPYC).", "r²SCAN+rVV10 potentials and edges of a bulk crystal in our DFT code, 2 runs (2 to 32 atoms): 4 to 22 s each on 16 vCPUs (AMD EPYC, Intel Xeon).", "HSE06 band edges of a bulk crystal in our DFT code (2 atoms): 9 s on 16 vCPUs (AMD EPYC).", "HSE06 band edges of a bulk crystal in our DFT code (32 atoms): 7 s on 60 vCPUs (AMD EPYC).", "r²SCAN+rVV10 relaxation of a slab in our DFT code, 7 runs (56 to 184 atoms): 125 to 1,108 s each on 16 vCPUs (AMD EPYC, Intel Xeon).", "r²SCAN+rVV10 single point of a slab in our DFT code, 7 runs (56 to 184 atoms): 42 to 612 s each on 16 vCPUs (AMD EPYC, Intel Xeon)."]}